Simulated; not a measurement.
{"material": "F-43m BP(110) on Cmce BaSiN₂(010)", "family": "junctions of semiconductors and insulators", "design": {"substrate": "BaSiN2", "film": "BP", "fit": 1}, "method": "One abrupt interface between two stoichiometric slabs in vacuum, at 0 K, with the film strained to the substrate. Indices are on the axes of each space group's standard setting. Each crystal was relaxed beforehand in r²SCAN+rVV10 in VASP. The learned potential PET-MAD ranked its faces and endings, and with D3 chose the arrangement, and but for magnetic metals and some other magnets set the film's thinning and inner displacements and each slab's far face, which DFT holds as they are. r²SCAN+rVV10 in our DFT code (PAW, 480 eV, dipole correction) relaxed up to 6 Å on each side of the interface, and the same atoms of each slab alone, for up to three pairs of endings. The values are those of the pair with the highest work of separation less the cost of its two cuts, which is the potential's less what the bare slabs gain in DFT. Band edges are those of the unstrained bulk crystals in HSE06, plus any spin–orbit shift from r²SCAN in VASP, lined up by the atoms' potentials in each slab's middle, and followed to the interface along any field there.", "check_against_measurements": {"summary": "The valence offsets were compared with published measurements on 103 pairs, whatever face was measured, and the conduction offsets on 40, many of them derived from measured gaps. They were 0.91 and 0.93 eV off (root mean square). Half of the valence offsets were within 0.38 eV, but 19 missed by over 1 eV, and the worst by 3.9 eV. Sorted afterwards, those with a face that is said to be made neutral by a partly filled plane, or with a warning of a field, did no better than predicting no change, and those with a gap of over 6 eV were about 1.2 eV off. The work and the dipole are unchecked. About a fifth of the library was added after this comparison: most of its magnets, ordered alloys and semimetals, every crystal of over 24 atoms, and those with Pr, Nd or a noble gas.", "properties": {"valence offset": {"bar": "missed, with a mean error in a change of 0.92 eV, against a bar of 0.35 and 1.76 for predicting no change", "least_change_taken_as_resolved": "0.95 eV"}, "conduction offset": {"bar": "missed, with a mean error in a change of 0.70 eV, against a bar of 0.35 and 1.42 for predicting no change", "least_change_taken_as_resolved": "0.95 eV"}}}, "known_limit": "Our DFT code often warns that a k-mesh, which is shifted off Γ, lacks the crystal's symmetry. For 107 bulk crystals with that warning, the HSE06 gaps were within 0.1 eV of VASP's. Its effect on the slabs is untested.", "warnings": ["Nothing tests how far the two crystals would react in time, or whether this interface could be grown. Other faces, endings or oxygen contents can give very different values."], "caution": "Some of these results are doubtful; see the notes after them.", "substrate": {"formula": "BaSiN2", "space_group": "Cmce", "lattice_lengths_A": [5.599, 11.371, 7.574], "face": "(010)", "cells_in_the_ending": 1, "outer_planes_before_relaxing": "Ba₂, N₄ at 0.7 Å, Si₂ at 1.3 Å, Si₂ at 2.4 Å", "on_the_relaxed_bare_face": "each element's outermost atom lies at a depth of 0.0 Å for Ba, 0.6 Å for N and 1.2 Å for Si", "hse06_gap_eV": 4.14, "r2scan_rvv10_gap_without_spin_orbit_coupling_eV": 3.4, "spin_orbit_coupling_included": true, "bare_ionisation_energy_eV": 2.33, "bare_electron_affinity_eV": -1.81}, "film": {"formula": "BP", "space_group": "F-43m", "lattice_lengths_A": [4.527, 4.527, 4.527], "face": "(110)", "cells_in_the_ending": 1, "outer_planes_before_relaxing": "BP, BP at 1.6 Å", "on_the_relaxed_bare_face": "each element's outermost atom lies at a depth of 0.0 Å for P and 0.5 Å for B", "note": "The lattice lengths are the unstrained crystal's, and the bare levels the strained film's.", "hse06_gap_eV": 1.95, "r2scan_rvv10_gap_without_spin_orbit_coupling_eV": 1.38, "spin_orbit_coupling_included": false, "bare_ionisation_energy_eV": 5.98, "bare_electron_affinity_eV": 4.03}, "fit": "3 cells of BP(110) on 1 of BaSiN₂(010), with [1-1-2] along [100], in 42.4 Å² and 148 atoms; the film is strained by +1.0% and −3.4% in the plane and +0.4% along its normal", "values": {"valence_offset_eV": -0.66, "conduction_offset_eV": -2.85, "work_of_separation_J_per_m2": 0.7, "shortest_distance_across_A": 3.43, "interface_dipole_eV": 2.99, "alignment": "staggered (type II), with the lower conduction edge in BP and the higher valence edge in BaSiN₂"}, "standard_errors": {}, "definitions": {"valence_offset_eV": "The film's valence edge less the substrate's.", "conduction_offset_eV": "The film's conduction edge less the substrate's.", "work_of_separation_J_per_m2": "The energy to part the interface into two relaxed slabs, with the film still strained.", "shortest_distance_across_A": "The shortest distance between an atom of the substrate and one of the film.", "interface_dipole_eV": "How far joining raises the film's levels against the substrate's, from where a common vacuum level puts them."}, "search": ["the learned potential PET-MAD, with D3's dispersion, relaxed 32 placings, and has a work of separation of 0.80 J/m² for this one", "BaSiN₂ ends, before relaxing and in one cell of its face, in Ba₂, N₄ at 0.7 Å, Si₂ at 1.3 Å, Si₂ at 2.4 Å", "BP ends, before relaxing and in one cell of its face, in BP, BP at 1.6 Å"], "other_endings": [], "bonding": "shortest distance across 3.43 Å (P–Ba, the film's atom first); contacts within 1.17 times their covalent radii and 0.7 Å of both atoms' shortest: P–Ba 7.1 per nm² at 3.43–3.59 Å", "structure": {"cell_A": [[5.599, 0.0, 0.0], [0.0, 7.574, 0.0], [0.0, 0.0, 60.48]], "symbols": "Ba Ba N N N N Si Si Si Si N N N N Ba Ba Ba Ba N N N N Si Si Si Si N N N N Ba Ba Ba Ba N N N N Si Si Si Si N N N N Ba Ba Ba Ba N N N N Si Si Si Si N N N N Ba Ba B P B P B P B P B P B P B P B P B P B P B P B P B P B P B P B P B P B P B P B P B P B P B P B P B P B P B P B P B P B P B P B P B P B P B P B P B P B P B P B P B P B P", "substrate_atoms": 64, "positions_from_the_learned_potential_A": [[2.8, 0.37, 7.77], [0.0, 3.43, 7.76], [2.8, 3.13, 8.48], [5.6, 0.67, 8.48], [1.4, 5.69, 8.57], [4.2, 5.69, 8.56], [2.8, 4.82, 9.04], [0.0, 6.56, 9.04], [2.8, 2.72, 10.21], [0.0, 1.09, 10.2], [4.2, 1.9, 10.77], [1.4, 1.9, 10.77], [2.8, 4.39, 10.78], [0.0, 6.99, 10.77], [2.8, 7.06, 11.5], [0.0, 4.32, 11.5], [0.0, 0.49, 13.45], [2.8, 3.3, 13.45], [0.0, 3.18, 14.16], [2.8, 0.61, 14.16], [4.2, 5.68, 14.21], [1.4, 5.68, 14.21], [0.0, 4.85, 14.76], [2.8, 6.51, 14.76], [5.6, 2.72, 15.88], [2.8, 1.06, 15.88], [1.4, 1.89, 16.42], [4.2, 1.89, 16.42], [0.0, 4.4, 16.47], [2.8, 6.96, 16.47], [5.6, 7.08, 17.19], [2.8, 4.28, 17.19], [2.8, 0.49, 19.13], [0.0, 3.3, 19.13], [2.8, 3.18, 19.85], [0.0, 0.61, 19.85], [1.4, 5.68, 19.9], [4.2, 5.68, 19.9], [2.8, 4.85, 20.44], [0.0, 6.51, 20.44], [2.8, 2.72, 21.56], [5.6, 1.06, 21.56], [4.2, 1.89, 22.11], [1.4, 1.89, 22.11], [2.8, 4.4, 22.16], [0.0, 6.96, 22.16], [2.8, 7.08, 22.87], [5.6, 4.28, 22.87], [5.59, 0.52, 24.87], [2.8, 3.26, 24.87], [5.59, 3.2, 25.51], [2.79, 0.58, 25.51], [4.2, 5.68, 25.49], [1.4, 5.68, 25.48], [5.6, 4.88, 26.09], [2.79, 6.47, 26.09], [5.59, 2.77, 27.26], [2.79, 1.01, 27.26], [1.4, 1.9, 27.7], [4.19, 1.89, 27.7], [5.59, 4.46, 27.8], [2.78, 6.9, 27.8], [5.6, 7.21, 28.7], [2.79, 4.12, 28.72], [4.54, 5.73, 52.23], [2.83, 5.02, 52.72], [1.92, 5.56, 50.98], [0.08, 4.94, 50.95], [4.72, 5.56, 49.33], [2.86, 4.95, 49.35], [1.92, 5.56, 47.74], [0.06, 4.95, 47.74], [4.72, 5.56, 46.13], [2.86, 4.95, 46.13], [1.92, 5.56, 44.53], [0.06, 4.95, 44.53], [4.72, 5.56, 42.92], [2.86, 4.95, 42.92], [1.92, 5.56, 41.31], [0.06, 4.95, 41.31], [4.72, 5.56, 39.71], [2.86, 4.95, 39.71], [1.92, 5.56, 38.1], [0.06, 4.95, 38.1], [4.72, 5.56, 36.49], [2.86, 4.95, 36.5], [1.92, 5.56, 34.91], [0.06, 4.95, 34.89], [4.73, 5.56, 33.27], [2.89, 4.94, 33.28], [1.74, 5.73, 32.02], [0.06, 5.02, 31.53], [0.8, 0.68, 52.23], [4.7, 7.55, 52.72], [3.79, 0.51, 50.98], [1.95, 7.47, 50.95], [0.99, 0.51, 49.33], [4.72, 7.48, 49.35], [3.79, 0.51, 47.74], [1.92, 7.47, 47.74], [0.99, 0.51, 46.13], [4.72, 7.47, 46.13], [3.79, 0.51, 44.53], [1.92, 7.47, 44.53], [0.99, 0.51, 42.92], [4.72, 7.47, 42.92], [3.79, 0.51, 41.31], [1.92, 7.47, 41.31], [0.99, 0.51, 39.71], [4.72, 7.47, 39.71], [3.79, 0.51, 38.1], [1.92, 7.47, 38.1], [0.99, 0.51, 36.49], [4.73, 7.47, 36.5], [3.79, 0.51, 34.91], [1.92, 7.48, 34.89], [0.99, 0.51, 33.27], [4.74, 7.47, 33.28], [3.61, 0.68, 32.0], [1.91, 7.54, 31.54], [2.67, 3.21, 52.23], [0.97, 2.5, 52.72], [0.06, 3.03, 50.98], [3.81, 2.42, 50.95], [2.85, 3.03, 49.33], [0.99, 2.43, 49.35], [0.06, 3.03, 47.74], [3.79, 2.42, 47.74], [2.86, 3.03, 46.13], [0.99, 2.42, 46.13], [0.06, 3.03, 44.53], [3.79, 2.42, 44.53], [2.86, 3.03, 42.92], [0.99, 2.42, 42.92], [0.06, 3.03, 41.31], [3.79, 2.42, 41.31], [2.86, 3.03, 39.71], [0.99, 2.42, 39.71], [0.06, 3.03, 38.1], [3.79, 2.42, 38.1], [2.86, 3.03, 36.49], [0.99, 2.42, 36.5], [0.06, 3.03, 34.9], [3.8, 2.42, 34.89], [2.87, 3.03, 33.27], [1.02, 2.42, 33.27], [5.5, 3.2, 31.97], [3.8, 2.49, 31.52]], "relaxed_positions_A": [[2.8, 0.37, 7.77], [0.0, 3.43, 7.76], [2.8, 3.13, 8.48], [5.6, 0.67, 8.48], [1.4, 5.69, 8.57], [4.2, 5.69, 8.56], [2.8, 4.82, 9.04], [0.0, 6.56, 9.04], [2.8, 2.72, 10.21], [0.0, 1.09, 10.2], [4.2, 1.9, 10.77], [1.4, 1.9, 10.77], [2.8, 4.39, 10.78], [0.0, 6.99, 10.77], [2.8, 7.06, 11.5], [0.0, 4.32, 11.5], [0.0, 0.49, 13.45], [2.8, 3.3, 13.45], [0.0, 3.18, 14.16], [2.8, 0.61, 14.16], [4.2, 5.68, 14.21], [1.4, 5.68, 14.21], [0.0, 4.85, 14.76], [2.8, 6.51, 14.76], [5.6, 2.72, 15.88], [2.8, 1.06, 15.88], [1.4, 1.89, 16.42], [4.2, 1.89, 16.42], [0.0, 4.4, 16.47], [2.8, 6.96, 16.47], [5.6, 7.08, 17.19], [2.8, 4.28, 17.19], [2.8, 0.49, 19.13], [0.0, 3.3, 19.13], [2.8, 3.18, 19.85], [0.0, 0.61, 19.85], [1.4, 5.68, 19.9], [4.2, 5.68, 19.9], [2.8, 4.85, 20.44], [0.0, 6.51, 20.44], [2.8, 2.72, 21.56], [5.6, 1.06, 21.56], [4.2, 1.89, 22.11], [1.4, 1.89, 22.11], [2.8, 4.4, 22.16], [0.0, 6.96, 22.16], [2.8, 7.08, 22.87], [5.6, 4.28, 22.87], [5.6, 0.53, 24.84], [2.8, 3.26, 24.84], [5.6, 3.21, 25.51], [2.8, 0.57, 25.51], [4.2, 5.68, 25.51], [1.4, 5.68, 25.51], [5.6, 4.89, 26.1], [2.8, 6.47, 26.1], [5.6, 2.78, 27.25], [2.8, 1.01, 27.26], [1.4, 1.9, 27.66], [4.2, 1.9, 27.66], [5.6, 4.45, 27.8], [2.79, 6.91, 27.81], [5.6, 7.2, 28.65], [2.81, 4.15, 28.66], [4.55, 5.72, 52.23], [2.85, 5.01, 52.72], [1.94, 5.55, 50.97], [0.09, 4.94, 50.95], [4.73, 5.55, 49.33], [2.87, 4.94, 49.35], [1.93, 5.55, 47.74], [0.07, 4.94, 47.74], [4.73, 5.55, 46.13], [2.87, 4.94, 46.13], [1.93, 5.55, 44.53], [0.07, 4.94, 44.53], [4.73, 5.55, 42.92], [2.87, 4.94, 42.92], [1.93, 5.55, 41.31], [0.07, 4.94, 41.31], [4.73, 5.55, 39.71], [2.87, 4.94, 39.7], [1.93, 5.55, 38.1], [0.07, 4.94, 38.1], [4.73, 5.55, 36.49], [2.87, 4.94, 36.5], [1.93, 5.56, 34.9], [0.07, 4.95, 34.87], [4.72, 5.56, 33.26], [2.87, 4.94, 33.27], [1.73, 5.74, 32.0], [0.03, 5.03, 31.5], [0.82, 0.68, 52.23], [4.71, 7.54, 52.72], [3.8, 0.5, 50.97], [1.96, 7.46, 50.95], [1.0, 0.5, 49.33], [4.73, 7.47, 49.35], [3.8, 0.5, 47.74], [1.94, 7.47, 47.74], [1.0, 0.5, 46.13], [4.74, 7.47, 46.13], [3.8, 0.5, 44.53], [1.94, 7.47, 44.53], [1.0, 0.5, 42.92], [4.74, 7.47, 42.92], [3.8, 0.5, 41.31], [1.94, 7.47, 41.31], [1.0, 0.5, 39.71], [4.74, 7.47, 39.7], [3.8, 0.5, 38.1], [1.94, 7.47, 38.1], [1.0, 0.5, 36.49], [4.74, 7.46, 36.5], [3.8, 0.51, 34.9], [1.93, 7.47, 34.87], [0.99, 0.51, 33.26], [4.74, 7.47, 33.27], [3.59, 0.69, 31.98], [1.9, 7.55, 31.51], [2.68, 3.2, 52.23], [0.98, 2.49, 52.72], [0.07, 3.03, 50.97], [3.83, 2.41, 50.95], [2.87, 3.03, 49.33], [1.0, 2.42, 49.35], [0.07, 3.03, 47.74], [3.8, 2.42, 47.74], [2.87, 3.03, 46.13], [1.0, 2.42, 46.13], [0.07, 3.03, 44.53], [3.8, 2.42, 44.53], [2.87, 3.03, 42.92], [1.0, 2.42, 42.92], [0.07, 3.03, 41.31], [3.8, 2.42, 41.31], [2.87, 3.03, 39.71], [1.0, 2.42, 39.7], [0.07, 3.03, 38.1], [3.8, 2.42, 38.1], [2.87, 3.03, 36.49], [1.0, 2.42, 36.5], [0.06, 3.03, 34.9], [3.8, 2.42, 34.87], [2.86, 3.03, 33.26], [1.01, 2.42, 33.27], [5.46, 3.21, 31.98], [3.77, 2.5, 31.5]], "largest_force_eV_per_A": 0.015}, "notes_on_the_results": {"warnings": ["Alone, the slab of BaSiN₂ has states deep in its gap, as a face that isn't fully reconstructed does. Its bare levels, the dipole and the work may therefore be far from a real surface's, and so may the line-up where the crystals hardly bond.", "The slab of BP carries a field, by which its levels are put 0.14 eV lower at the interface than in its middle. The values are less sure for that.", "The joined cell has next to no gap in r²SCAN, so the offsets depend on how the states there are filled."]}, "run_times": ["structure search with the learned potential PET-MAD and D3 (148 atoms): 311 s on 16 vCPUs (AMD EPYC).", "r²SCAN+rVV10 potentials and edges of a bulk crystal in our DFT code, 2 runs (2 to 16 atoms): 5 to 6 s each on 16 vCPUs (AMD EPYC, Intel Xeon).", "HSE06 band edges of a bulk crystal in our DFT code, 2 runs (2 to 16 atoms): 7 to 11 s each on 16 vCPUs (Intel Xeon).", "r²SCAN+rVV10 relaxation of a slab in our DFT code, 3 runs (64 to 148 atoms): 63 to 400 s each on 16 vCPUs (AMD EPYC, Intel Xeon).", "r²SCAN+rVV10 single point of a slab in our DFT code, 3 runs (64 to 148 atoms): 28 to 204 s each on 16 vCPUs (AMD EPYC)."]}